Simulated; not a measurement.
{"formula": "VMnSi", "space_group": "P-62m", "property": "magnetic ground state among collinear orders", "method": {"name": "r²SCAN", "program": "dft", "known_error": "On metals of V to Ni other than oxides and halides in our tests, it told rightly whether a magnet has a net moment or is an antiferromagnet in 82 of 96, made strong magnets' net moments 14% too large on average, and gave moments to 13 of 22 that have no magnetic order. Its competing phases and elements may have used any of our builds. Put on one zero, their energies agreed within 0.13 meV per atom in nine of ten, but about one magnetic run in fifty ended in another state."}, "notes": ["The moments are spins alone, and a site's is that within a sphere whose radius is about 0.4 of its atom's shortest bond.", "A label such as Si1 counts that element's sites, in the structure's order.", "Plain r²SCAN's moments in the antiferromagnetic metals that we tested were about right where the measured ones are large, but 1 to 2 μB too high where those are about 2 μB or less. Plain r²SCAN also gives moments, small or large, to many metals that have no magnetic order."], "caution": "Some of these results are doubtful; see the notes after them.", "structure": {"cell": {"a": 6.352, "c": 3.283}, "sites": [["V", "3f", 0.4072, 0, 0], ["Mn", "3g", 0.7422, 0, 0.5], ["Si", "1a", 0, 0, 0], ["Si", "2d", "1/3", "2/3", 0.5]], "relaxed_in": "r²SCAN", "starting_structure": "a guess, made by putting other elements into another crystal's structure, and relaxing or resizing it with learned potentials"}, "values": {"magnetic_order": "antiferromagnetic", "kind_of_order_is_decided_in_this_method": true, "net_moment_μB_per_formula_unit": 0.0, "site_moments_μB": {"V": [0.5, -0.5, 0.28, -0.28], "Mn": [2.54, -2.54], "Si1": [0.05, -0.05]}, "list_of_orders": [{"order": "spins opposed in all of the Mn–Mn pairs at 2.83 Å, none at 2.85 Å, none at 3.28 Å, all at 6.34 Å and none at 6.36 Å", "energy_meV_per_magnetic_atom": -84}, {"order": "the ground state's order (spins opposed in half of the Mn–Mn pairs at 2.83 Å, all at 2.85 Å, none at 3.28 Å, half at 6.34 Å and all at 6.36 Å)", "energy_meV_per_magnetic_atom": -81}, {"order": "spins opposed in all of the Mn–Mn pairs at 2.83 Å, none at 2.85 Å, none at 3.28 Å, none at 6.34 Å and none at 6.36 Å", "energy_meV_per_magnetic_atom": -70}, {"order": "spins opposed in none of the Mn–Mn pairs at 2.83 Å, none at 2.85 Å, all at 3.28 Å, none at 6.34 Å and none at 6.36 Å", "energy_meV_per_magnetic_atom": -48}, {"order": "parallel spins on Mn with V opposed", "energy_meV_per_magnetic_atom": 0}]}, "ground_state": {"method": "r²SCAN", "program": "dft", "energy_above_hull_meV_per_atom": 41}, "notes_on_the_results": {"notes": ["By their coarse meshes of k-points, the list's energies can be several meV off.", "The crystal's relaxation began in space group Ima2 with 18 atoms in the primitive cell, and ended within 0.03 Å of the higher symmetry of space group P-62m.", "Spins are opposed in all of the Mn–V pairs at 2.69 Å and in half at 2.80 Å.", "This is the lowest state found from 67 collinear starts. The list's distances and energies, per magnetic atom, are from rougher runs with fewer k-points, on one structure close to the final one. With the two compared states relaxed and with the full k-points, this state lies 31 meV per magnetic atom below the state that parallel spins led to. The order that is lowest in the list ends 0.1 meV per magnetic atom above this one. Some spins of a parallel start turned over by themselves, so there is no relaxed parallel state to compare with. The list leaves out further states, from −33 up. The atoms that count as magnetic here are 2/3 of the V and all of the Mn.", "By our own fit to the orders' energies, the couplings compete. So a non-collinear order, which this search leaves out, may be lower.", "In its magnetic order, a distortion shifts atoms by up to 0.01 Å, which is averaged out in the structure that is given."]}}